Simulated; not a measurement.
{"material": "I4/mmm La₂BiO₂(103) on I4/mcm KInTe₂(211)", "family": "metals on semiconductors and insulators", "design": {"substrate": "KInTe2", "film": "La2BiO2", "fit": 1}, "method": "One abrupt interface between two stoichiometric slabs in vacuum, at 0 K, with the film strained to the substrate. Indices are on the axes of each space group's standard setting. Each crystal was relaxed beforehand in r²SCAN+rVV10 in VASP. The learned potential PET-MAD ranked its faces and endings, and with D3 chose the arrangement, and but for magnetic metals and some other magnets set the film's thinning and inner displacements and each slab's far face, which DFT holds as they are. r²SCAN+rVV10 in our DFT code (PAW, 480 eV, dipole correction) relaxed up to 6 Å on each side of the interface, and the same atoms of each slab alone, for up to three pairs of endings. The values are those of the pair with the highest work of separation less the cost of its two cuts, which is the potential's less what the bare slabs gain in DFT. Band edges are those of the unstrained bulk crystals in HSE06, plus any spin–orbit shift from r²SCAN in VASP, lined up by the atoms' potentials in each slab's middle, and followed to the interface along any field there.", "check_against_measurements": {"summary": "The barriers were compared with published measurements on 249 pairs, whatever face was measured and with a pair's two barriers related by its measured gap, and were 0.45 eV off for electrons and 0.53 for holes (root mean square), with the largest misses on wide gaps. Their differences between two substrates under one metal beat predicting none, though for electrons only narrowly without the gaps of over 5 eV, but those between two metals on one substrate didn't: they were 0.44 eV off against 0.38, though 70% of those measured at 0.2 eV or more had the right sign. The works were compared with those of 62 pairs, mostly from liquid drops on ceramics or glass and then raised by 28% (the median by which the solid metals' calculated surface energies exceed their liquids' measured surface tensions), and were 0.76 J/m² too high on average, most of all on nitrides, SiC and diamond, and their differences were worse than predicting none (1.04 against 0.54 J/m²). The dipole is unchecked. Where two metals' barriers were calculated to differ by 0.65 eV or more, the measured difference was typically a third of that, so a ranking of metals is the calculation's, and may not hold in real contacts. The 25 electron barriers that were calculated at 0.6 eV or less, with 1.5 eV or more for holes, were 0.5 eV too low on average. About a fifth of the library was added after this comparison: most of its magnets, ordered alloys and semimetals, every crystal of over 24 atoms, and those with Pr, Nd or a noble gas. Eleven electron barriers with those metals, seven of them Cr's, were then 0.77 eV off, or 0.43 without Cr on BN, which was 2.2 eV too low. Three more were stopped unfinished.", "properties": {"electron barrier": {"bar": "missed, with an error in a change of substrate of 0.63 eV, against a bar of 0.40 and 1.31 for predicting no change", "least_change_taken_as_resolved": "0.65 eV"}, "hole barrier": {"bar": "missed, with an error in a change of substrate of 0.80 eV, against a bar of 0.40 and 1.71 for predicting no change", "least_change_taken_as_resolved": "0.8 eV"}}, "failed": {"a barrier's change between two metals on one substrate": "an error of 0.44 eV, against a bar of 0.40 and 0.38 for predicting no change", "work of separation": "an error in a change of 1.04 J/m², against a bar of 0.45 and 0.54 for predicting no change"}}, "known_limit": "Against measurements of liquid metals on crystals with a gap, this method's works of separation did worse than predicting no change. They are those of ideal, clean faces, and can be many times the measured ones, above all on diamond, SiC and nitrides.", "warnings": ["Nothing tests how far the two crystals would react in time, or whether this interface could be grown. Other faces, endings or oxygen contents can give very different values."], "caution": "Some of these results are doubtful; see the notes after them.", "substrate": {"formula": "KInTe2", "space_group": "I4/mcm", "lattice_lengths_A": [8.621, 8.621, 7.336], "face": "(211)", "cells_in_the_ending": 1, "outer_planes_before_relaxing": "KInTe, Te₂ at 0.9 Å, KInTe at 1.6 Å", "on_the_relaxed_bare_face": "each element's outermost atom lies at a depth of 0.0 Å for K, 0.2 Å for Te and 0.6 Å for In", "hse06_gap_eV": 1.61, "r2scan_rvv10_gap_without_spin_orbit_coupling_eV": 1.31, "spin_orbit_coupling_included": true, "bare_ionisation_energy_eV": 4.98, "bare_electron_affinity_eV": 3.37}, "film": {"formula": "La2BiO2", "space_group": "I4/mmm", "lattice_lengths_A": [4.058, 4.058, 14.129], "face": "(103)", "cells_in_the_ending": 1, "outer_planes_before_relaxing": "O, La₂Bi at 0.8 Å, O at 1.5 Å", "on_the_relaxed_bare_face": "each element's outermost atom lies at a depth of 0.0 Å for O, 0.5 Å for Bi and 0.6 Å for La", "note": "The lattice lengths are the unstrained crystal's, and the bare levels the strained film's.", "bare_work_function_eV": 3.32}, "fit": "4 cells of La₂BiO₂(103) on 2 of KInTe₂(211), with [33-1] along [01-1], in 159.8 Å² and 192 atoms; the film is strained by +4.9% and +0.7% in the plane and −3.2% along its normal", "values": {"electron_barrier_eV": 0.24, "hole_barrier_eV": 1.37, "work_of_separation_J_per_m2": 0.75, "shortest_distance_across_A": 2.14, "interface_dipole_eV": -0.29}, "standard_errors": {"electron_barrier_eV": 0.2, "hole_barrier_eV": 0.2, "interface_dipole_eV": 0.2}, "definitions": {"electron_barrier_eV": "The substrate's conduction edge less the Fermi level.", "hole_barrier_eV": "The Fermi level less the substrate's valence edge.", "work_of_separation_J_per_m2": "The energy to part the interface into two relaxed slabs, with the film still strained.", "shortest_distance_across_A": "The shortest distance between an atom of the substrate and one of the film.", "interface_dipole_eV": "How far joining raises the film's levels against the substrate's, from where a common vacuum level puts them.", "standard_errors": "Rough allowances for tied endings, a field in a slab, charge in r²SCAN's bands or a semimetal's gap on the k-mesh. They aren't statistical, and leave out the method's own error."}, "search": ["the learned potential PET-MAD, with D3's dispersion, relaxed 32 placings, and has a work of separation of 0.81 J/m² for this one", "KInTe₂ ends, before relaxing and in one cell of its face, in KInTe, Te₂ at 0.9 Å, KInTe at 1.6 Å", "La₂BiO₂ ends, before relaxing and in one cell of its face, in O, La₂Bi at 0.8 Å, O at 1.5 Å"], "other_endings": [], "bonding": "shortest distance across 2.14 Å (O–In, the film's atom first); contacts within 1.17 times their covalent radii and 0.7 Å of both atoms' shortest: O–In 0.6 per nm² at 2.14 Å, O–K 0.6 per nm² at 2.53 Å, Bi–In 0.6 per nm² at 2.84 Å, La–Te 5.0 per nm² at 3.32–3.93 Å, Bi–K 1.3 per nm² at 3.47–4.03 Å, La–K 0.6 per nm² at 4.11 Å", "structure": {"cell_A": [[-1.442, 11.228, 0.0], [-14.229, 0.0, 0.0], [0.0, 0.0, 48.0]], "symbols": "K In Te Te Te Te K In K In Te Te Te Te K In K In Te Te Te Te K In K In Te Te Te Te K In K In Te Te Te Te K In K In Te Te Te Te K In K In Te Te Te Te K In K In Te Te Te Te K In K In Te Te Te Te K In K In Te Te Te Te K In K In Te Te Te Te K In K In Te Te Te Te K In K In Te Te Te Te K In K In Te Te Te Te K In O La Bi La O O La Bi La O O La Bi La O O La Bi La O O La Bi La O O La Bi La O O La Bi La O O La Bi La O O La Bi La O O La Bi La O O La Bi La O O La Bi La O O La Bi La O O La Bi La O O La Bi La O O La Bi La O", "substrate_atoms": 112, "positions_from_the_learned_potential_A": [[-1.76, 10.79, 6.82], [-1.5, 5.2, 7.39], [-4.15, 4.55, 6.98], [-5.43, 11.0, 7.41], [-7.44, 7.58, 7.37], [-7.49, 2.77, 8.15], [-3.87, 7.97, 8.43], [-3.18, 2.3, 8.36], [-5.76, 5.34, 10.1], [-6.41, 10.86, 10.08], [-2.09, 10.51, 10.37], [-2.18, 5.76, 10.84], [-4.07, 2.12, 11.03], [-5.54, 8.62, 11.55], [-0.5, 2.62, 11.8], [-1.22, 8.23, 11.8], [-3.83, 11.21, 13.51], [-3.11, 5.59, 13.51], [-5.9, 5.2, 13.76], [-5.94, 0.46, 14.26], [-2.16, 8.08, 14.46], [-2.21, 3.34, 14.96], [-5.72, 8.57, 15.21], [-5.0, 2.95, 15.21], [-7.61, 5.93, 16.92], [-6.89, 0.31, 16.92], [-4.01, 11.15, 17.17], [-4.05, 6.41, 17.67], [-5.94, 2.8, 17.87], [-7.43, 9.29, 18.37], [-2.39, 3.29, 18.62], [-3.11, 8.9, 18.62], [-4.28, 0.65, 20.33], [-5.0, 6.26, 20.33], [-7.79, 5.88, 20.58], [-0.72, 1.13, 21.08], [-4.05, 8.75, 21.29], [-4.1, 4.01, 21.79], [-7.61, 9.24, 22.04], [-6.89, 3.62, 22.04], [-2.39, 6.6, 23.74], [-1.67, 0.98, 23.74], [-4.46, 0.6, 23.99], [-5.98, 7.03, 24.59], [-0.67, 3.45, 24.73], [-2.19, 9.87, 24.98], [-4.14, 3.84, 25.34], [-4.99, 9.54, 25.34], [-6.09, 1.17, 27.15], [-6.79, 6.87, 27.27], [-2.57, 6.31, 27.55], [-2.36, 1.5, 28.2], [-5.9, 9.39, 28.25], [-5.74, 4.45, 28.33], [-2.42, 9.6, 28.14], [-1.65, 4.05, 28.98], [-8.88, 10.79, 6.82], [-8.62, 5.2, 7.39], [-11.27, 4.55, 6.98], [-12.55, 11.0, 7.41], [-14.56, 7.58, 7.37], [-0.38, 2.77, 8.15], [-10.98, 7.97, 8.43], [-10.29, 2.3, 8.36], [-12.88, 5.34, 10.1], [-13.52, 10.86, 10.08], [-9.21, 10.51, 10.37], [-9.29, 5.76, 10.84], [-11.19, 2.12, 11.03], [-12.65, 8.62, 11.55], [-7.61, 2.62, 11.8], [-8.33, 8.23, 11.8], [-10.94, 11.21, 13.51], [-10.22, 5.59, 13.51], [-13.01, 5.2, 13.76], [-13.06, 0.46, 14.26], [-9.28, 8.08, 14.46], [-9.32, 3.34, 14.96], [-12.83, 8.57, 15.21], [-12.11, 2.95, 15.21], [-14.72, 5.93, 16.92], [-14.0, 0.31, 16.92], [-11.12, 11.15, 17.17], [-11.17, 6.41, 17.67], [-13.06, 2.8, 17.87], [-14.55, 9.29, 18.37], [-9.5, 3.29, 18.62], [-10.22, 8.9, 18.62], [-11.39, 0.65, 20.33], [-12.11, 6.26, 20.33], [-14.9, 5.88, 20.58], [-7.84, 1.13, 21.08], [-11.17, 8.75, 21.29], [-11.21, 4.01, 21.79], [-14.72, 9.24, 22.04], [-14.0, 3.62, 22.04], [-9.5, 6.6, 23.74], [-8.78, 0.98, 23.74], [-11.57, 0.6, 23.99], [-13.05, 7.0, 24.64], [-7.79, 3.46, 24.72], [-9.35, 9.91, 25.2], [-11.3, 3.9, 25.47], [-12.16, 9.56, 25.43], [-13.24, 1.31, 27.07], [-14.03, 6.85, 27.28], [-9.57, 6.47, 27.85], [-9.7, 1.59, 27.93], [-13.18, 9.39, 28.18], [-12.93, 4.61, 28.71], [-9.76, 9.82, 28.66], [-8.5, 3.93, 28.51], [-5.38, 6.5, 41.18], [-3.96, 4.89, 40.4], [-7.95, 9.39, 40.19], [-7.57, 5.78, 40.58], [-6.11, 4.11, 39.78], [-3.8, 4.71, 38.15], [-10.12, 8.61, 37.45], [-6.56, 7.8, 37.73], [-5.94, 3.94, 37.35], [-9.11, 10.69, 36.71], [-9.81, 8.25, 35.18], [-8.34, 6.62, 34.47], [-4.8, 5.84, 34.65], [-8.83, 10.37, 34.39], [-7.33, 8.68, 33.71], [-8.2, 6.42, 32.11], [-6.56, 4.79, 31.5], [-2.56, 4.39, 31.68], [-7.12, 8.46, 31.42], [-5.67, 6.82, 30.95], [-8.58, 3.7, 41.18], [-7.16, 2.08, 40.4], [-11.15, 6.58, 40.19], [-10.77, 2.97, 40.58], [-9.3, 1.3, 39.78], [-6.99, 1.91, 38.15], [-13.31, 5.8, 37.45], [-9.75, 4.99, 37.73], [-9.14, 1.13, 37.35], [-12.31, 7.88, 36.71], [-12.94, 5.41, 35.2], [-11.46, 3.75, 34.47], [-7.72, 2.75, 34.2], [-12.0, 7.49, 34.43], [-10.49, 5.79, 33.71], [-11.28, 3.55, 32.11], [-9.91, 1.82, 31.25], [-6.27, 1.23, 31.73], [-10.31, 5.6, 31.38], [-8.79, 4.0, 30.66], [-11.77, 0.89, 41.18], [-11.8, 10.5, 40.4], [-14.34, 3.77, 40.19], [-13.96, 0.16, 40.58], [-13.94, 9.72, 39.78], [-11.63, 10.33, 38.15], [-2.28, 3.0, 37.45], [-12.95, 2.18, 37.73], [-13.78, 9.55, 37.35], [-1.28, 5.08, 36.71], [-1.97, 2.64, 35.17], [-0.51, 0.94, 34.48], [-12.46, 11.19, 34.32], [-0.88, 4.67, 34.48], [-13.61, 2.96, 33.79], [-0.34, 0.78, 32.15], [-14.51, 10.33, 31.35], [-11.2, 9.51, 31.9], [-13.46, 2.77, 31.46], [-12.08, 1.1, 30.8], [-2.18, 9.31, 41.18], [-14.99, 7.7, 40.4], [-3.31, 0.97, 40.19], [-4.37, 8.58, 40.58], [-2.91, 6.92, 39.78], [-14.83, 7.52, 38.15], [-5.48, 0.19, 37.45], [-3.36, 10.6, 37.73], [-2.75, 6.74, 37.35], [-4.47, 2.27, 36.71], [-6.61, 11.1, 35.17], [-5.15, 9.44, 34.44], [-1.47, 8.3, 34.21], [-4.16, 1.94, 34.42], [-2.66, 0.26, 33.73], [-5.0, 9.3, 32.08], [-3.56, 7.66, 31.18], [-14.49, 6.68, 31.8], [-2.5, 0.1, 31.35], [-2.49, 9.68, 30.68]], "relaxed_positions_A": [[-1.76, 10.79, 6.82], [-1.5, 5.2, 7.39], [-4.15, 4.55, 6.98], [-5.43, 11.0, 7.41], [-7.44, 7.58, 7.37], [-7.49, 2.77, 8.15], [-3.87, 7.97, 8.43], [-3.18, 2.3, 8.36], [-5.76, 5.34, 10.1], [-6.41, 10.86, 10.08], [-2.09, 10.51, 10.37], [-2.18, 5.76, 10.84], [-4.07, 2.12, 11.03], [-5.54, 8.62, 11.55], [-0.5, 2.62, 11.8], [-1.22, 8.23, 11.8], [-3.83, 11.21, 13.51], [-3.11, 5.59, 13.51], [-5.9, 5.2, 13.76], [-5.94, 0.46, 14.26], [-2.16, 8.08, 14.46], [-2.21, 3.34, 14.96], [-5.72, 8.57, 15.21], [-5.0, 2.95, 15.21], [-7.61, 5.93, 16.92], [-6.89, 0.31, 16.92], [-4.01, 11.15, 17.17], [-4.05, 6.41, 17.67], [-5.94, 2.8, 17.87], [-7.43, 9.29, 18.37], [-2.39, 3.29, 18.62], [-3.11, 8.9, 18.62], [-4.28, 0.65, 20.33], [-5.0, 6.26, 20.33], [-7.79, 5.88, 20.58], [-0.72, 1.13, 21.08], [-4.05, 8.75, 21.29], [-4.1, 4.01, 21.79], [-7.61, 9.24, 22.04], [-6.89, 3.62, 22.04], [-2.39, 6.6, 23.74], [-1.67, 0.98, 23.74], [-4.46, 0.6, 23.99], [-5.96, 7.03, 24.55], [-0.66, 3.44, 24.71], [-2.21, 9.88, 24.98], [-4.12, 3.82, 25.41], [-5.0, 9.54, 25.39], [-6.04, 1.14, 27.32], [-6.71, 6.81, 27.27], [-2.55, 6.34, 27.58], [-2.28, 1.53, 28.14], [-5.86, 9.36, 28.17], [-5.74, 4.4, 28.39], [-2.42, 9.61, 28.19], [-1.81, 4.08, 29.16], [-8.88, 10.79, 6.82], [-8.62, 5.2, 7.39], [-11.27, 4.55, 6.98], [-12.55, 11.0, 7.41], [-14.56, 7.58, 7.37], [-0.38, 2.77, 8.15], [-10.98, 7.97, 8.43], [-10.29, 2.3, 8.36], [-12.88, 5.34, 10.1], [-13.52, 10.86, 10.08], [-9.21, 10.51, 10.37], [-9.29, 5.76, 10.84], [-11.19, 2.12, 11.03], [-12.65, 8.62, 11.55], [-7.61, 2.62, 11.8], [-8.33, 8.23, 11.8], [-10.94, 11.21, 13.51], [-10.22, 5.59, 13.51], [-13.01, 5.2, 13.76], [-13.06, 0.46, 14.26], [-9.28, 8.08, 14.46], [-9.32, 3.34, 14.96], [-12.83, 8.57, 15.21], [-12.11, 2.95, 15.21], [-14.72, 5.93, 16.92], [-14.0, 0.31, 16.92], [-11.12, 11.15, 17.17], [-11.17, 6.41, 17.67], [-13.06, 2.8, 17.87], [-14.55, 9.29, 18.37], [-9.5, 3.29, 18.62], [-10.22, 8.9, 18.62], [-11.39, 0.65, 20.33], [-12.11, 6.26, 20.33], [-14.9, 5.88, 20.58], [-7.84, 1.13, 21.08], [-11.17, 8.75, 21.29], [-11.21, 4.01, 21.79], [-14.72, 9.24, 22.04], [-14.0, 3.62, 22.04], [-9.5, 6.6, 23.74], [-8.78, 0.98, 23.74], [-11.57, 0.6, 23.99], [-13.05, 7.0, 24.61], [-7.79, 3.45, 24.7], [-9.36, 9.91, 25.16], [-11.29, 3.93, 25.54], [-12.18, 9.56, 25.43], [-13.18, 1.35, 27.17], [-14.03, 6.87, 27.27], [-9.48, 6.46, 27.83], [-9.72, 1.63, 27.92], [-13.15, 9.41, 28.11], [-12.98, 4.72, 28.76], [-9.7, 9.85, 28.65], [-8.49, 3.92, 28.59], [-5.43, 6.64, 41.23], [-4.01, 5.03, 40.44], [-8.01, 9.53, 40.24], [-7.63, 5.92, 40.63], [-6.16, 4.25, 39.83], [-3.85, 4.85, 38.2], [-10.17, 8.75, 37.5], [-6.61, 7.94, 37.78], [-6.0, 4.07, 37.4], [-9.17, 10.83, 36.76], [-9.82, 8.4, 35.23], [-8.35, 6.7, 34.52], [-4.79, 5.99, 34.67], [-8.88, 10.49, 34.41], [-7.36, 8.77, 33.75], [-8.12, 6.41, 32.17], [-6.51, 4.75, 31.61], [-2.87, 4.16, 31.79], [-7.05, 8.45, 31.46], [-5.58, 6.78, 30.97], [-8.63, 3.83, 41.23], [-7.21, 2.22, 40.44], [-11.2, 6.72, 40.24], [-10.82, 3.11, 40.63], [-9.36, 1.44, 39.83], [-7.05, 2.04, 38.2], [-13.37, 5.94, 37.5], [-9.81, 5.13, 37.78], [-9.19, 1.27, 37.4], [-12.36, 8.02, 36.76], [-13.02, 5.55, 35.25], [-11.52, 3.87, 34.52], [-7.98, 3.09, 34.59], [-11.98, 7.62, 34.5], [-10.5, 5.91, 33.77], [-11.29, 3.62, 32.15], [-9.91, 1.86, 31.34], [-6.41, 0.84, 31.47], [-10.26, 5.65, 31.45], [-8.76, 3.99, 30.71], [-11.83, 1.03, 41.23], [-11.85, 10.64, 40.44], [-14.4, 3.91, 40.24], [-14.02, 0.3, 40.63], [-14.0, 9.86, 39.83], [-11.69, 10.47, 38.2], [-2.34, 3.14, 37.5], [-13.01, 2.32, 37.78], [-13.83, 9.69, 37.4], [-1.33, 5.22, 36.76], [-2.05, 2.8, 35.21], [-0.59, 1.13, 34.47], [-12.7, 11.47, 34.59], [-0.98, 4.88, 34.46], [-13.73, 3.16, 33.78], [-0.4, 0.89, 32.13], [-14.57, 10.47, 31.37], [-11.29, 9.23, 31.66], [-13.48, 2.89, 31.48], [-12.09, 1.22, 30.8], [-2.24, 9.45, 41.23], [-15.05, 7.84, 40.44], [-3.37, 1.11, 40.24], [-4.43, 8.72, 40.63], [-2.96, 7.06, 39.83], [-14.88, 7.66, 38.2], [-5.53, 0.33, 37.5], [-3.42, 10.74, 37.78], [-2.8, 6.88, 37.4], [-4.53, 2.41, 36.76], [-6.69, 11.23, 35.21], [-5.21, 9.55, 34.48], [-1.38, 8.52, 34.26], [-4.27, 2.07, 34.41], [-2.76, 0.38, 33.73], [-4.94, 9.27, 32.16], [-3.47, 7.6, 31.37], [-13.88, 7.18, 31.73], [-2.56, 0.12, 31.36], [-2.5, 9.69, 30.72]], "largest_force_eV_per_A": 0.054}, "notes_on_the_results": {"warnings": ["The Fermi level has reached r²SCAN's own conduction band, whose carriers hold it back, so the barriers are less sure. The edges are read just behind the relaxed atoms."]}, "run_times": ["structure search with the learned potential PET-MAD and D3 (192 atoms): 318 s on 16 vCPUs (AMD EPYC).", "r²SCAN+rVV10 potentials and edges of a bulk crystal in our DFT code (8 atoms): 5 s on 16 vCPUs (AMD EPYC).", "HSE06 band edges of a bulk crystal in our DFT code (8 atoms): 10 s on 16 vCPUs (AMD EPYC).", "r²SCAN+rVV10 relaxation of a slab in our DFT code, 3 runs (80 to 192 atoms): 241 to 2,501 s each on 16 vCPUs (AMD EPYC, Intel Xeon).", "r²SCAN+rVV10 single point of a slab in our DFT code (192 atoms): 238 s on 60 vCPUs (Intel Xeon).", "r²SCAN+rVV10 single point of a slab in our DFT code, 2 runs (80 to 112 atoms): 109 to 186 s each on 16 vCPUs (AMD EPYC, Intel Xeon)."]}